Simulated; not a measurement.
{"material": "P6₃/mmc Ta₂AlC(0001) on P2₁/m V₂O₅(001)", "family": "metals on semiconductors and insulators", "design": {"substrate": "V2O5", "film": "Ta2AlC", "fit": 1}, "method": "One abrupt interface between two stoichiometric slabs in vacuum, at 0 K, with the film strained to the substrate. Indices are on the axes of each space group's standard setting. Each crystal was relaxed beforehand in r²SCAN+rVV10 in VASP. The learned potential PET-MAD ranked its faces and endings, and with D3 chose the arrangement, and but for magnetic metals and some other magnets set the film's thinning and inner displacements and each slab's far face, which DFT holds as they are. r²SCAN+rVV10 in our DFT code (PAW, 480 eV, dipole correction) relaxed up to 6 Å on each side of the interface, and the same atoms of each slab alone, for up to three pairs of endings. The values are those of the pair with the highest work of separation less the cost of its two cuts, which is the potential's less what the bare slabs gain in DFT. Band edges are those of the unstrained bulk crystals in HSE06, plus any spin–orbit shift from r²SCAN in VASP, lined up by the atoms' potentials in each slab's middle, and followed to the interface along any field there.", "check_against_measurements": {"summary": "The barriers were compared with published measurements on 249 pairs, whatever face was measured and with a pair's two barriers related by its measured gap, and were 0.45 eV off for electrons and 0.53 for holes (root mean square), with the largest misses on wide gaps. Their differences between two substrates under one metal beat predicting none, though for electrons only narrowly without the gaps of over 5 eV, but those between two metals on one substrate didn't: they were 0.44 eV off against 0.38, though 70% of those measured at 0.2 eV or more had the right sign. The works were compared with those of 62 pairs, mostly from liquid drops on ceramics or glass and then raised by 28% (the median by which the solid metals' calculated surface energies exceed their liquids' measured surface tensions), and were 0.76 J/m² too high on average, most of all on nitrides, SiC and diamond, and their differences were worse than predicting none (1.04 against 0.54 J/m²). The dipole is unchecked. Where two metals' barriers were calculated to differ by 0.65 eV or more, the measured difference was typically a third of that, so a ranking of metals is the calculation's, and may not hold in real contacts. The 25 electron barriers that were calculated at 0.6 eV or less, with 1.5 eV or more for holes, were 0.5 eV too low on average. About a fifth of the library was added after this comparison: most of its magnets, ordered alloys and semimetals, every crystal of over 24 atoms, and those with Pr, Nd or a noble gas. Eleven electron barriers with those metals, seven of them Cr's, were then 0.77 eV off, or 0.43 without Cr on BN, which was 2.2 eV too low. Three more were stopped unfinished.", "properties": {"electron barrier": {"bar": "missed, with an error in a change of substrate of 0.63 eV, against a bar of 0.40 and 1.31 for predicting no change", "least_change_taken_as_resolved": "0.65 eV"}, "hole barrier": {"bar": "missed, with an error in a change of substrate of 0.80 eV, against a bar of 0.40 and 1.71 for predicting no change", "least_change_taken_as_resolved": "0.8 eV"}}, "failed": {"a barrier's change between two metals on one substrate": "an error of 0.44 eV, against a bar of 0.40 and 0.38 for predicting no change", "work of separation": "an error in a change of 1.04 J/m², against a bar of 0.45 and 0.54 for predicting no change"}}, "known_limit": "Against measurements of liquid metals on crystals with a gap, this method's works of separation did worse than predicting no change. They are those of ideal, clean faces, and can be many times the measured ones, above all on diamond, SiC and nitrides.", "warnings": ["Nothing tests how far the two crystals would react in time, or whether this interface could be grown. Other faces, endings or oxygen contents can give very different values."], "caution": "Some of these results are doubtful; see the notes after them.", "substrate": {"formula": "V2O5", "space_group": "P2_1/m", "lattice_lengths_A": [6.248, 3.549, 6.996], "face": "(001)", "cells_in_the_ending": 1, "outer_planes_before_relaxing": "O, VO at 1.5 Å, O₂ at 2.2 Å, V at 2.8 Å", "on_the_relaxed_bare_face": "each element's outermost atom lies at a depth of 0.0 Å for O and 1.5 Å for V", "hse06_gap_eV": 2.83, "r2scan_rvv10_gap_without_spin_orbit_coupling_eV": 1.75, "spin_orbit_coupling_included": false, "bare_ionisation_energy_eV": 9.77, "bare_electron_affinity_eV": 6.94}, "film": {"formula": "Ta2AlC", "space_group": "P6_3/mmc", "lattice_lengths_A": [3.068, 3.068, 13.912], "face": "(0001)", "cells_in_the_ending": 1, "outer_planes_before_relaxing": "Ta, C at 1.3 Å, Ta at 2.5 Å", "on_the_relaxed_bare_face": "each element's outermost atom lies at a depth of 0.0 Å for Ta, 1.2 Å for C and 4.7 Å for Al", "note": "The lattice lengths are the unstrained crystal's, and the bare levels the strained film's.", "bare_work_function_eV": 5.11}, "fit": "8 cells of Ta₂AlC(0001) on 3 of V₂O₅(001), with [11-20] along [100], in 66.5 Å² and 190 atoms; the film is strained by +1.8% and +0.2% in the plane and −0.5% along its normal", "values": {"electron_barrier_eV": 0.23, "hole_barrier_eV": 2.6, "work_of_separation_J_per_m2": 4.03, "shortest_distance_across_A": 1.96, "interface_dipole_eV": -2.05}, "standard_errors": {"electron_barrier_eV": 0.2, "hole_barrier_eV": 0.2, "interface_dipole_eV": 0.2}, "definitions": {"electron_barrier_eV": "The substrate's conduction edge less the Fermi level.", "hole_barrier_eV": "The Fermi level less the substrate's valence edge.", "work_of_separation_J_per_m2": "The energy to part the interface into two relaxed slabs, with the film still strained.", "shortest_distance_across_A": "The shortest distance between an atom of the substrate and one of the film.", "interface_dipole_eV": "How far joining raises the film's levels against the substrate's, from where a common vacuum level puts them.", "standard_errors": "Rough allowances for tied endings, a field in a slab, charge in r²SCAN's bands or a semimetal's gap on the k-mesh. They aren't statistical, and leave out the method's own error."}, "search": ["the learned potential PET-MAD, with D3's dispersion, relaxed 32 placings of 2 pairs of endings, and has a work of separation of 4.22 J/m² for this one", "V₂O₅ ends, before relaxing and in one cell of its face, in O, VO at 1.5 Å, O₂ at 2.2 Å, V at 2.8 Å", "Ta₂AlC ends, before relaxing and in one cell of its face, in Ta, C at 1.3 Å, Ta at 2.5 Å"], "other_endings": ["in the same DFT with Ta₂AlC ending in Al, Ta at 2.2 Å, which ranks 0.65 J/m² behind: electron barrier 0.26 eV, hole barrier 2.57 eV, dipole −2.90 eV and work of separation 3.45 J/m², with a bare work function of 4.30 eV for Ta₂AlC and Al–O nearest across (its joined cell's furthest atom, of O, moved 1.58 Å; less sure, for charge in r²SCAN's own bands, a rearranged joined cell and the start of a reaction or of mixing)"], "bonding": "shortest distance across 1.96 Å (Ta–O, the film's atom first); contacts within 1.17 times their covalent radii and 0.7 Å of both atoms' shortest: Ta–O 28.6 per nm² at 1.96–2.45 Å", "structure": {"cell_A": [[0.0, 6.248, 0.0], [-10.647, 0.0, 0.0], [0.0, 0.0, 48.0]], "symbols": "O O V O O V O O V O O V O O O O V O O V O O V O O V O O O O V O O V O O V O O V O O O O V O O V O O V O O V O O O O V O O V O O V O O V O O O O V O O V O O V O O V O O O O V O O V O O V O O V O O O O V O O V O O V O O V O O O O V O O V O O V O O V O O Al Ta C Ta Al Ta C Ta Al Ta C Ta Al Ta C Ta Al Ta C Ta Al Ta C Ta Al Ta C Ta Al Ta C Ta Al Ta C Ta Al Ta C Ta Al Ta C Ta Al Ta C Ta Al Ta C Ta Al Ta C Ta Al Ta C Ta Al Ta C Ta", "substrate_atoms": 126, "positions_from_the_learned_potential_A": [[-4.43, 1.88, 7.21], [-4.44, 5.88, 8.59], [-4.43, 1.48, 8.71], [-6.21, 1.51, 9.32], [-4.44, 3.38, 9.45], [-4.44, 4.91, 10.01], [-6.21, 5.21, 10.47], [-4.44, 0.82, 10.95], [-6.21, 1.13, 11.4], [-6.21, 2.66, 11.93], [-4.44, 4.53, 12.1], [-6.21, 4.57, 12.7], [-6.21, 0.15, 12.83], [-4.44, 1.95, 14.2], [-6.21, 4.15, 14.21], [-4.44, 5.95, 15.58], [-4.44, 1.55, 15.72], [-6.21, 1.56, 16.32], [-4.44, 3.43, 16.48], [-4.44, 4.97, 17.01], [-6.21, 5.29, 17.48], [-4.44, 0.85, 17.92], [-6.21, 1.16, 18.4], [-6.21, 2.71, 18.93], [-4.44, 4.58, 19.08], [-6.21, 4.58, 19.68], [-6.21, 0.19, 19.82], [-4.44, 1.99, 21.2], [-6.21, 4.18, 21.21], [-4.48, 6.03, 22.62], [-4.49, 1.75, 22.72], [-6.18, 1.59, 23.5], [-4.44, 3.49, 23.48], [-4.46, 5.08, 23.96], [-6.1, 5.16, 24.81], [-4.41, 0.64, 25.18], [-6.16, 1.17, 25.47], [-5.93, 2.72, 26.06], [-4.42, 4.42, 27.87], [-6.33, 4.45, 26.8], [-6.04, 0.15, 27.11], [-7.24, 3.06, 28.14], [-0.88, 1.88, 7.21], [-0.89, 5.88, 8.59], [-0.89, 1.48, 8.71], [-2.66, 1.51, 9.32], [-0.89, 3.38, 9.45], [-0.89, 4.91, 10.01], [-2.66, 5.21, 10.47], [-0.89, 0.82, 10.95], [-2.67, 1.13, 11.4], [-2.66, 2.66, 11.93], [-0.89, 4.53, 12.1], [-2.66, 4.57, 12.7], [-2.66, 0.15, 12.83], [-0.89, 1.95, 14.2], [-2.66, 4.15, 14.21], [-0.89, 5.95, 15.58], [-0.89, 1.55, 15.72], [-2.66, 1.56, 16.32], [-0.89, 3.43, 16.48], [-0.89, 4.97, 17.01], [-2.66, 5.29, 17.48], [-0.89, 0.85, 17.92], [-2.66, 1.16, 18.4], [-2.66, 2.71, 18.93], [-0.89, 4.58, 19.08], [-2.66, 4.58, 19.68], [-2.66, 0.19, 19.82], [-0.89, 1.99, 21.2], [-2.66, 4.18, 21.21], [-0.99, 6.01, 22.77], [-0.89, 1.65, 22.7], [-2.7, 1.57, 23.35], [-0.92, 3.4, 23.52], [-0.97, 4.94, 24.09], [-2.78, 5.23, 24.77], [-0.92, 0.82, 25.29], [-2.69, 1.15, 25.12], [-2.94, 2.7, 25.82], [-0.96, 4.5, 26.15], [-2.63, 4.25, 26.59], [-1.98, 6.14, 28.09], [-1.95, 3.02, 28.13], [-7.98, 1.88, 7.21], [-7.99, 5.88, 8.59], [-7.98, 1.48, 8.71], [-9.76, 1.51, 9.32], [-7.99, 3.38, 9.45], [-7.99, 4.91, 10.01], [-9.76, 5.21, 10.47], [-7.99, 0.82, 10.95], [-9.76, 1.13, 11.4], [-9.76, 2.66, 11.93], [-7.99, 4.53, 12.1], [-9.76, 4.57, 12.7], [-9.76, 0.15, 12.83], [-7.99, 1.95, 14.2], [-9.76, 4.15, 14.21], [-7.99, 5.95, 15.58], [-7.99, 1.55, 15.72], [-9.76, 1.56, 16.32], [-7.99, 3.43, 16.48], [-7.99, 4.97, 17.01], [-9.76, 5.29, 17.48], [-7.99, 0.85, 17.92], [-9.76, 1.16, 18.4], [-9.76, 2.71, 18.93], [-7.99, 4.58, 19.08], [-9.76, 4.58, 19.68], [-9.76, 0.19, 19.82], [-7.99, 1.99, 21.2], [-9.76, 4.18, 21.21], [-7.84, 6.01, 22.81], [-7.93, 1.67, 22.72], [-9.73, 1.52, 23.32], [-7.95, 3.43, 23.54], [-7.89, 4.97, 24.13], [-9.76, 5.35, 24.54], [-7.96, 0.89, 25.33], [-9.75, 1.1, 25.12], [-9.76, 2.74, 25.72], [-8.0, 4.63, 26.21], [-9.8, 4.37, 26.16], [-9.9, 1.41, 28.12], [-9.89, 4.56, 28.09], [-9.89, 4.56, 40.79], [-0.14, 6.13, 38.58], [-1.02, 4.57, 37.34], [-9.89, 4.57, 36.09], [-0.13, 6.13, 33.88], [-9.89, 4.57, 31.66], [-1.03, 4.57, 30.49], [-0.14, 6.14, 29.24], [-7.23, 3.0, 40.79], [-8.13, 4.57, 38.58], [-9.01, 3.0, 37.34], [-7.23, 3.0, 36.09], [-8.11, 4.57, 33.88], [-7.21, 3.0, 31.65], [-8.99, 3.0, 30.45], [-8.1, 4.6, 29.27], [-9.89, 1.44, 40.79], [-0.14, 3.0, 38.58], [-1.02, 1.44, 37.34], [-9.89, 1.44, 36.09], [-0.13, 3.01, 33.88], [-9.89, 1.44, 31.66], [-1.06, 1.44, 30.49], [-0.16, 2.98, 29.26], [-7.23, 6.13, 40.79], [-8.13, 1.44, 38.58], [-9.01, 6.13, 37.34], [-7.23, 6.13, 36.09], [-8.11, 1.44, 33.88], [-7.22, 6.14, 31.64], [-9.01, 6.15, 30.49], [-8.13, 1.46, 29.23], [-4.57, 4.56, 40.79], [-5.46, 6.13, 38.58], [-6.35, 4.57, 37.34], [-4.57, 4.57, 36.09], [-5.45, 6.13, 33.88], [-4.57, 4.57, 31.69], [-6.29, 4.57, 30.44], [-5.54, 6.14, 29.04], [-1.91, 3.0, 40.79], [-2.8, 4.57, 38.58], [-3.68, 3.0, 37.34], [-1.91, 3.0, 36.09], [-2.79, 4.57, 33.88], [-1.91, 3.01, 31.69], [-3.67, 3.0, 30.52], [-2.81, 4.57, 29.3], [-4.57, 1.44, 40.79], [-5.46, 3.0, 38.58], [-6.35, 1.44, 37.34], [-4.57, 1.44, 36.09], [-5.45, 3.01, 33.88], [-4.58, 1.43, 31.67], [-6.32, 1.43, 30.44], [-5.42, 2.99, 29.24], [-1.91, 6.13, 40.79], [-2.8, 1.44, 38.58], [-3.68, 6.13, 37.34], [-1.91, 6.13, 36.09], [-2.79, 1.44, 33.88], [-1.92, 6.12, 31.67], [-3.76, 6.12, 30.45], [-2.82, 1.43, 29.26]], "relaxed_positions_A": [[-4.43, 1.88, 7.21], [-4.44, 5.88, 8.59], [-4.43, 1.48, 8.71], [-6.21, 1.51, 9.32], [-4.44, 3.38, 9.45], [-4.44, 4.91, 10.01], [-6.21, 5.21, 10.47], [-4.44, 0.82, 10.95], [-6.21, 1.13, 11.4], [-6.21, 2.66, 11.93], [-4.44, 4.53, 12.1], [-6.21, 4.57, 12.7], [-6.21, 0.15, 12.83], [-4.44, 1.95, 14.2], [-6.21, 4.15, 14.21], [-4.44, 5.95, 15.58], [-4.44, 1.55, 15.72], [-6.21, 1.56, 16.32], [-4.44, 3.43, 16.48], [-4.44, 4.97, 17.01], [-6.21, 5.29, 17.48], [-4.44, 0.85, 17.92], [-6.21, 1.16, 18.4], [-6.21, 2.71, 18.93], [-4.44, 4.58, 19.08], [-6.21, 4.58, 19.68], [-6.21, 0.19, 19.82], [-4.44, 1.99, 21.2], [-6.21, 4.18, 21.21], [-4.48, 6.0, 22.63], [-4.48, 1.73, 22.73], [-6.19, 1.53, 23.51], [-4.45, 3.45, 23.47], [-4.48, 5.05, 23.98], [-6.13, 5.14, 24.84], [-4.4, 0.58, 25.18], [-6.16, 1.1, 25.45], [-5.95, 2.66, 26.05], [-4.32, 4.32, 27.89], [-6.31, 4.36, 26.83], [-5.97, 0.08, 27.14], [-7.25, 2.98, 28.18], [-0.88, 1.88, 7.21], [-0.89, 5.88, 8.59], [-0.89, 1.48, 8.71], [-2.66, 1.51, 9.32], [-0.89, 3.38, 9.45], [-0.89, 4.91, 10.01], [-2.66, 5.21, 10.47], [-0.89, 0.82, 10.95], [-2.67, 1.13, 11.4], [-2.66, 2.66, 11.93], [-0.89, 4.53, 12.1], [-2.66, 4.57, 12.7], [-2.66, 0.15, 12.83], [-0.89, 1.95, 14.2], [-2.66, 4.15, 14.21], [-0.89, 5.95, 15.58], [-0.89, 1.55, 15.72], [-2.66, 1.56, 16.32], [-0.89, 3.43, 16.48], [-0.89, 4.97, 17.01], [-2.66, 5.29, 17.48], [-0.89, 0.85, 17.92], [-2.66, 1.16, 18.4], [-2.66, 2.71, 18.93], [-0.89, 4.58, 19.08], [-2.66, 4.58, 19.68], [-2.66, 0.19, 19.82], [-0.89, 1.99, 21.2], [-2.66, 4.18, 21.21], [-0.97, 5.99, 22.8], [-0.89, 1.68, 22.71], [-2.7, 1.52, 23.36], [-0.91, 3.39, 23.51], [-0.97, 4.95, 24.1], [-2.78, 5.14, 24.79], [-0.91, 0.7, 25.33], [-2.67, 1.07, 25.13], [-2.91, 2.63, 25.82], [-0.96, 4.41, 26.17], [-2.67, 4.17, 26.57], [-1.97, 6.07, 28.17], [-1.95, 2.99, 28.18], [-7.98, 1.88, 7.21], [-7.99, 5.88, 8.59], [-7.98, 1.48, 8.71], [-9.76, 1.51, 9.32], [-7.99, 3.38, 9.45], [-7.99, 4.91, 10.01], [-9.76, 5.21, 10.47], [-7.99, 0.82, 10.95], [-9.76, 1.13, 11.4], [-9.76, 2.66, 11.93], [-7.99, 4.53, 12.1], [-9.76, 4.57, 12.7], [-9.76, 0.15, 12.83], [-7.99, 1.95, 14.2], [-9.76, 4.15, 14.21], [-7.99, 5.95, 15.58], [-7.99, 1.55, 15.72], [-9.76, 1.56, 16.32], [-7.99, 3.43, 16.48], [-7.99, 4.97, 17.01], [-9.76, 5.29, 17.48], [-7.99, 0.85, 17.92], [-9.76, 1.16, 18.4], [-9.76, 2.71, 18.93], [-7.99, 4.58, 19.08], [-9.76, 4.58, 19.68], [-9.76, 0.19, 19.82], [-7.99, 1.99, 21.2], [-9.76, 4.18, 21.21], [-7.86, 6.0, 22.81], [-7.94, 1.7, 22.73], [-9.73, 1.46, 23.37], [-7.95, 3.42, 23.53], [-7.89, 4.98, 24.13], [-9.76, 5.24, 24.61], [-7.97, 0.76, 25.36], [-9.75, 1.08, 25.14], [-9.76, 2.67, 25.82], [-8.0, 4.54, 26.3], [-9.79, 4.31, 26.24], [-9.92, 1.35, 28.19], [-9.91, 4.54, 28.17], [-9.89, 4.51, 40.9], [-0.13, 6.08, 38.69], [-1.02, 4.52, 37.45], [-9.89, 4.52, 36.2], [-0.12, 6.08, 33.98], [-9.88, 4.52, 31.75], [-1.02, 4.52, 30.56], [-0.15, 6.1, 29.34], [-7.23, 2.95, 40.9], [-8.12, 4.52, 38.69], [-9.0, 2.95, 37.45], [-7.23, 2.96, 36.2], [-8.11, 4.52, 33.98], [-7.22, 2.95, 31.73], [-8.97, 2.96, 30.5], [-8.09, 4.56, 29.32], [-9.89, 1.39, 40.9], [-0.13, 2.95, 38.69], [-1.02, 1.39, 37.45], [-9.89, 1.39, 36.2], [-0.12, 2.96, 33.98], [-9.89, 1.4, 31.74], [-1.07, 1.39, 30.54], [-0.15, 2.93, 29.35], [-7.23, 6.08, 40.9], [-8.12, 1.39, 38.69], [-9.0, 6.08, 37.45], [-7.23, 6.08, 36.2], [-8.11, 1.39, 33.98], [-7.2, 6.08, 31.71], [-9.0, 6.1, 30.54], [-8.13, 1.41, 29.3], [-4.57, 4.51, 40.9], [-5.46, 6.08, 38.69], [-6.34, 4.52, 37.45], [-4.56, 4.52, 36.2], [-5.44, 6.08, 33.98], [-4.57, 4.53, 31.74], [-6.29, 4.51, 30.49], [-5.57, 6.08, 29.05], [-1.9, 2.95, 40.9], [-2.8, 4.52, 38.69], [-3.68, 2.95, 37.45], [-1.9, 2.96, 36.2], [-2.78, 4.52, 33.98], [-1.91, 2.95, 31.76], [-3.69, 2.94, 30.56], [-2.79, 4.52, 29.39], [-4.57, 1.39, 40.9], [-5.46, 2.95, 38.69], [-6.34, 1.39, 37.45], [-4.56, 1.39, 36.2], [-5.44, 2.96, 33.98], [-4.58, 1.37, 31.73], [-6.31, 1.39, 30.46], [-5.44, 2.98, 29.27], [-1.9, 6.08, 40.9], [-2.8, 1.39, 38.69], [-3.68, 6.08, 37.45], [-1.9, 6.08, 36.2], [-2.78, 1.39, 33.98], [-1.91, 6.08, 31.76], [-3.75, 6.08, 30.49], [-2.82, 1.37, 29.33]], "largest_force_eV_per_A": 0.048}, "notes_on_the_results": {"warnings": ["The Fermi level has reached r²SCAN's own conduction band, whose carriers hold it back, so the barriers are less sure. The edges are read just behind the relaxed atoms.", "The joined cell has rearranged, moving an atom of O in V₂O₅ by 1.8 Å, and another search could end elsewhere.", "The crystals have begun to react or mix, and the values include that. These atoms have lost at least half of their shortest bonds to their own crystal, and are bonded to the other: 4 O of V₂O₅ (from V to Ta)."]}, "run_times": ["structure search with the learned potential PET-MAD and D3 (190 atoms): 612 s on 16 vCPUs (AMD EPYC).", "r²SCAN+rVV10 potentials and edges of a bulk crystal in our DFT code (14 atoms): 6 s on 16 vCPUs (AMD EPYC).", "HSE06 band edges of a bulk crystal in our DFT code (14 atoms): 11 s on 16 vCPUs (AMD EPYC).", "r²SCAN+rVV10 relaxation of a slab in our DFT code, 5 runs (64 to 190 atoms): 40 to 1,155 s each on 16 vCPUs (AMD EPYC).", "r²SCAN+rVV10 single point of a slab in our DFT code, 2 runs (190 atoms): 358 to 453 s each on 60 vCPUs (AMD EPYC).", "r²SCAN+rVV10 single point of a slab in our DFT code, 3 runs (64 to 126 atoms): 58 to 230 s each on 16 vCPUs (AMD EPYC, Intel Xeon)."]}